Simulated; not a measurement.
{"series": "Pairs of S on a site of Si with a defect on a site of Si in silicon, at the charge 0", "what_changes": "the partner", "about": "These values are gathered from the members' own records, and the series may have further members that aren't given here. A pair of members is compared in the methods that have both. The methods disagree on it if two put it in opposite orders, each by more than any stated margin, and it's otherwise too close to tell if one is within that margin. Signs are counted likewise. A percentage is null where the mean size is within the margin. Agreement between methods doesn't show that they're right.", "quantities": [{"quantity": "the relaxation volume, in Å³", "methods_and_checks": ["Plane-wave PAW DFT, from supercells' stresses, with each method on its own lattice. Against measurements, and as a share of their mean size, HSE06 missed the volumes of 12 dopants in Si, Ge, GaAs and diamond by 20% on average, the pressure shifts of 16 levels in Si, Ge, GaAs and InP by 19%, and the traceless dipoles of 6 defects in Si and diamond by 26%, with every clear sign right. Most of those levels' shifts are largely the band's own. No other host was checked, and so no oxide or nitride."], "members": [{"member": "Al on a site of Si", "HSE06": 4.9, "DD-r²SCAN": 5.2, "r²SCAN": 4.4}, {"member": "As on a site of Si", "HSE06": 2.1, "DD-r²SCAN": 2.3, "r²SCAN": 2.3}, {"member": "Au on a site of Si", "HSE06": 2.7, "DD-r²SCAN": 2.7, "r²SCAN": 2.8}, {"member": "B on a site of Si", "HSE06": -12.7, "DD-r²SCAN": -12.4, "r²SCAN": -12.5}, {"member": "Bi on a site of Si", "HSE06": 11.9, "DD-r²SCAN": 12.6, "r²SCAN": 12.7}, {"member": "C on a site of Si", "HSE06": -18.7, "DD-r²SCAN": -18.6, "r²SCAN": -18.6}, {"member": "Ga on a site of Si", "HSE06": 1.9, "DD-r²SCAN": 1.7, "r²SCAN": 1.6}, {"member": "In on a site of Si", "HSE06": 9.8, "DD-r²SCAN": 9.9, "r²SCAN": 10.0}, {"member": "N on a site of Si", "HSE06": -22.6, "DD-r²SCAN": -22.3, "r²SCAN": -22.2}, {"member": "Pt on a site of Si", "HSE06": -4.7, "DD-r²SCAN": -4.5, "r²SCAN": -4.4}, {"member": "S on a site of Si", "HSE06": -2.2, "DD-r²SCAN": -1.9, "r²SCAN": -1.8}, {"member": "Sb on a site of Si", "HSE06": 9.2, "DD-r²SCAN": 9.9, "r²SCAN": 9.9}, {"member": "Se on a site of Si", "HSE06": 3.0, "DD-r²SCAN": 3.3, "r²SCAN": 3.4}, {"member": "Sn on a site of Si", "HSE06": 9.5, "DD-r²SCAN": 9.7, "r²SCAN": 9.8}, {"member": "Te on a site of Si", "HSE06": 9.8, "DD-r²SCAN": 10.3, "r²SCAN": 10.4}, {"member": "Zn on a site of Si", "HSE06": 1.1, "DD-r²SCAN": 0.4, "r²SCAN": 0.2}, {"member": "a vacancy of Si", "HSE06": -23.3, "DD-r²SCAN": -22.1, "r²SCAN": -21.8}], "agreement": {"margin": 0.7, "all methods": {"on_each_member's_sign": {"agree": 16, "disagree": 0, "too_close_to_tell": 1}, "on_each_pair's_order": {"agree": 126, "disagree": 0, "too_close_to_tell": 10}}, "DD-r²SCAN against HSE06": {"on_each_member's_sign": {"agree": 16, "disagree": 0, "too_close_to_tell": 1}, "on_each_pair's_order": {"agree": 126, "disagree": 0, "too_close_to_tell": 10}, "mean_difference": 0.265, "mean_absolute_difference_as_percent_of_the_mean_size": 4.2, "mean_absolute_difference_in_changes_between_members_as_percent_of_their_mean_size": 3.3}, "r²SCAN against HSE06": {"on_each_member's_sign": {"agree": 16, "disagree": 0, "too_close_to_tell": 1}, "on_each_pair's_order": {"agree": 126, "disagree": 0, "too_close_to_tell": 10}, "mean_difference": 0.265, "mean_absolute_difference_as_percent_of_the_mean_size": 5.3, "mean_absolute_difference_in_changes_between_members_as_percent_of_their_mean_size": 4.5}}}]}